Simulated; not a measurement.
{"material": "Pm-3m TmIn₃(111) on R-3m Th₃N₄(0001)", "family": "metals on semiconductors and insulators", "design": {"substrate": "Th3N4", "film": "TmIn3", "fit": 1}, "method": "One abrupt interface between two stoichiometric slabs in vacuum, at 0 K, with the film strained to the substrate. Indices are on the axes of each space group's standard setting. Each crystal was relaxed beforehand in r²SCAN+rVV10 in VASP. The learned potential PET-MAD ranked its faces and endings, and with D3 chose the arrangement, and but for magnetic metals and some other magnets set the film's thinning and inner displacements and each slab's far face, which DFT holds as they are. r²SCAN+rVV10 in our DFT code (PAW, 480 eV, dipole correction) relaxed up to 6 Å on each side of the interface, and the same atoms of each slab alone, for up to three pairs of endings. The values are those of the pair with the highest work of separation less the cost of its two cuts, which is the potential's less what the bare slabs gain in DFT. Band edges are those of the unstrained bulk crystals in HSE06, plus any spin–orbit shift from r²SCAN in VASP, lined up by the atoms' potentials in each slab's middle, and followed to the interface along any field there.", "check_against_measurements": {"summary": "The barriers were compared with published measurements on 249 pairs, whatever face was measured and with a pair's two barriers related by its measured gap, and were 0.45 eV off for electrons and 0.53 for holes (root mean square), with the largest misses on wide gaps. Their differences between two substrates under one metal beat predicting none, though for electrons only narrowly without the gaps of over 5 eV, but those between two metals on one substrate didn't: they were 0.44 eV off against 0.38, though 70% of those measured at 0.2 eV or more had the right sign. The works were compared with those of 62 pairs, mostly from liquid drops on ceramics or glass and then raised by 28% (the median by which the solid metals' calculated surface energies exceed their liquids' measured surface tensions), and were 0.76 J/m² too high on average, most of all on nitrides, SiC and diamond, and their differences were worse than predicting none (1.04 against 0.54 J/m²). The dipole is unchecked. Where two metals' barriers were calculated to differ by 0.65 eV or more, the measured difference was typically a third of that, so a ranking of metals is the calculation's, and may not hold in real contacts. The 25 electron barriers that were calculated at 0.6 eV or less, with 1.5 eV or more for holes, were 0.5 eV too low on average. About a fifth of the library was added after this comparison: most of its magnets, ordered alloys and semimetals, every crystal of over 24 atoms, and those with Pr, Nd or a noble gas. Eleven electron barriers with those metals, seven of them Cr's, were then 0.77 eV off, or 0.43 without Cr on BN, which was 2.2 eV too low. Three more were stopped unfinished.", "properties": {"electron barrier": {"bar": "missed, with an error in a change of substrate of 0.63 eV, against a bar of 0.40 and 1.31 for predicting no change", "least_change_taken_as_resolved": "0.65 eV"}, "hole barrier": {"bar": "missed, with an error in a change of substrate of 0.80 eV, against a bar of 0.40 and 1.71 for predicting no change", "least_change_taken_as_resolved": "0.8 eV"}}, "failed": {"a barrier's change between two metals on one substrate": "an error of 0.44 eV, against a bar of 0.40 and 0.38 for predicting no change", "work of separation": "an error in a change of 1.04 J/m², against a bar of 0.45 and 0.54 for predicting no change"}}, "known_limit": "Against measurements of liquid metals on crystals with a gap, this method's works of separation did worse than predicting no change. They are those of ideal, clean faces, and can be many times the measured ones, above all on diamond, SiC and nitrides. Where our DFT code holds a lanthanide's 4f shell in the core, it uses pslibrary's PAW files with an added f projector. That projector was set by agreement with VASP, so a repeat in VASP isn't wholly independent. Our DFT code often warns that a k-mesh, which is shifted off Γ, lacks the crystal's symmetry. For 107 bulk crystals with that warning, the HSE06 gaps were within 0.1 eV of VASP's. Its effect on the slabs is untested.", "warnings": ["The 4f electrons of Tm are held in the core, as for a trivalent atom, by pslibrary's PAW files with an added f projector that was set by agreement with VASP.", "Nothing tests how far the two crystals would react in time, or whether this interface could be grown. Other faces, endings or oxygen contents can give very different values."], "substrate": {"formula": "Th3N4", "space_group": "R-3m", "lattice_lengths_A": [3.872, 3.872, 27.299], "face": "(0001)", "cells_in_the_ending": 1, "outer_planes_before_relaxing": "N, Th at 0.6 Å, N at 2.4 Å", "on_the_relaxed_bare_face": "each element's outermost atom lies at a depth of 0.0 Å for N and 0.5 Å for Th", "hse06_gap_eV": 2.23, "r2scan_rvv10_gap_without_spin_orbit_coupling_eV": 1.74, "spin_orbit_coupling_included": true, "bare_ionisation_energy_eV": 4.82, "bare_electron_affinity_eV": 2.59}, "film": {"formula": "TmIn3", "space_group": "Pm-3m", "lattice_lengths_A": [4.554, 4.554, 4.554], "face": "(111)", "cells_in_the_ending": 1, "outer_planes_before_relaxing": "TmIn₃, TmIn₃ at 2.6 Å", "on_the_relaxed_bare_face": "each element's outermost atom lies at a depth of 0.0 Å for In and 0.3 Å for Tm", "note": "The lattice lengths are the unstrained crystal's, and the bare levels the strained film's.", "bare_work_function_eV": 4.08}, "fit": "1 cell of TmIn₃(111) on 3 of Th₃N₄(0001), with [1-10] along [10-10], in 39.0 Å² and 62 atoms; the film is strained by +4.1% and +4.1% in the plane and −2.5% along its normal", "values": {"electron_barrier_eV": 0.77, "hole_barrier_eV": 1.47, "work_of_separation_J_per_m2": 1.28, "shortest_distance_across_A": 2.17, "interface_dipole_eV": 0.73}, "standard_errors": {}, "definitions": {"electron_barrier_eV": "The substrate's conduction edge less the Fermi level.", "hole_barrier_eV": "The Fermi level less the substrate's valence edge.", "work_of_separation_J_per_m2": "The energy to part the interface into two relaxed slabs, with the film still strained.", "shortest_distance_across_A": "The shortest distance between an atom of the substrate and one of the film.", "interface_dipole_eV": "How far joining raises the film's levels against the substrate's, from where a common vacuum level puts them."}, "search": ["the learned potential PET-MAD, with D3's dispersion, relaxed 32 placings, and has a work of separation of 1.36 J/m² for this one", "Th₃N₄ ends, before relaxing and in one cell of its face, in N, Th at 0.6 Å, N at 2.4 Å", "TmIn₃ ends, before relaxing and in one cell of its face, in TmIn₃, TmIn₃ at 2.6 Å", "the potential has no spin, and was given Y in place of Tm"], "other_endings": [], "bonding": "shortest distance across 2.17 Å (Tm–N, the film's atom first); contacts within 1.17 times their covalent radii and 0.7 Å of both atoms' shortest: Tm–N 2.6 per nm² at 2.17 Å, In–N 2.6 per nm² at 2.48 Å, In–Th 7.7 per nm² at 3.38–3.83 Å", "structure": {"cell_A": [[0.0, 6.707, 0.0], [-5.808, -3.353, 0.0], [0.0, 0.0, 43.2]], "symbols": "N Th N Th N Th N N Th N Th N Th N N Th N Th N Th N N Th N Th N Th N N Th N Th N Th N N Th N Th N Th N Tm In In In Tm In In In Tm In In In Tm In In In Tm In In In", "substrate_atoms": 42, "positions_from_the_learned_potential_A": [[-1.95, 1.1, 6.93], [-3.89, 2.22, 7.5], [-1.93, 3.35, 9.33], [-1.95, 1.11, 10.54], [-3.87, 2.24, 11.72], [-1.94, 3.35, 13.56], [-1.94, 1.12, 14.14], [-1.94, 3.35, 16.01], [-1.94, 1.12, 16.59], [-3.87, 2.24, 18.43], [-3.86, 0.02, 19.53], [-2.24, 1.3, 20.83], [-3.74, 2.29, 22.54], [-3.88, 0.18, 23.51], [-3.89, 4.46, 6.93], [-0.02, 2.22, 7.5], [-3.87, -0.0, 9.33], [-3.89, 4.46, 10.54], [-5.81, -1.12, 11.72], [-3.87, -0.0, 13.56], [-3.87, -2.24, 14.14], [-3.87, -0.0, 16.01], [-3.87, -2.24, 16.59], [-0.0, 2.24, 18.43], [-0.08, 6.64, 19.74], [-3.48, -1.95, 21.04], [-5.67, -1.02, 22.53], [-0.01, 0.0, 22.12], [-0.02, 4.46, 6.93], [-1.95, 5.57, 7.5], [-5.8, 3.35, 9.33], [-0.01, 4.46, 10.54], [-1.94, -1.12, 11.72], [-0.0, -0.0, 13.56], [-5.81, 1.12, 14.14], [-0.0, -0.0, 16.01], [-0.0, 4.47, 16.59], [-1.94, -1.12, 18.43], [-1.91, 3.35, 19.58], [-5.75, 0.81, 20.8], [-1.97, -1.1, 22.71], [-1.79, 3.34, 23.26], [-2.26, 3.82, 36.07], [-5.19, 2.19, 36.27], [-5.19, -1.26, 36.26], [-2.21, 0.47, 36.27], [-4.2, 0.47, 33.55], [-1.28, 2.12, 33.59], [-1.28, 5.52, 33.59], [-4.23, 3.82, 33.59], [-0.33, 0.47, 30.98], [-3.23, -1.21, 30.98], [-3.23, 2.15, 30.98], [-0.33, 3.82, 30.98], [-2.28, 3.78, 28.4], [-5.13, 2.08, 28.4], [-5.21, -1.32, 28.33], [-2.28, 0.45, 28.41], [-4.13, 0.39, 25.71], [-1.57, 2.59, 25.47], [-1.2, 5.63, 26.01], [-4.47, 3.86, 25.65]], "relaxed_positions_A": [[-1.95, 1.1, 6.93], [-3.89, 2.22, 7.5], [-1.93, 3.35, 9.33], [-1.95, 1.11, 10.54], [-3.87, 2.24, 11.72], [-1.94, 3.35, 13.56], [-1.94, 1.12, 14.14], [-1.94, 3.35, 16.01], [-1.94, 1.12, 16.59], [-3.87, 2.24, 18.43], [-3.86, 0.02, 19.55], [-2.13, 1.22, 20.8], [-3.8, 2.28, 22.54], [-3.89, 0.16, 23.51], [-3.89, 4.46, 6.93], [-0.02, 2.22, 7.5], [-3.87, -0.0, 9.33], [-3.89, 4.46, 10.54], [-5.81, -1.12, 11.72], [-3.87, 0.0, 13.56], [-3.87, -2.24, 14.14], [-3.87, 0.0, 16.01], [-3.87, -2.24, 16.59], [0.0, 2.24, 18.43], [-0.06, 6.68, 19.73], [-3.62, -2.03, 20.98], [-5.71, -1.07, 22.55], [-0.02, -0.01, 22.29], [-0.02, 4.46, 6.93], [-1.95, 5.57, 7.5], [-5.8, 3.35, 9.33], [-0.01, 4.46, 10.54], [-1.94, -1.12, 11.72], [0.0, 0.0, 13.56], [-5.81, 1.12, 14.14], [0.0, 0.0, 16.01], [0.0, 4.47, 16.59], [-1.94, -1.12, 18.43], [-1.92, 3.35, 19.6], [-5.76, 0.91, 20.8], [-1.98, -1.13, 22.67], [-1.83, 3.31, 23.2], [-2.28, 3.77, 36.01], [-5.2, 2.14, 36.2], [-5.2, -1.31, 36.2], [-2.22, 0.42, 36.2], [-4.21, 0.41, 33.48], [-1.3, 2.07, 33.52], [-1.3, 5.47, 33.52], [-4.25, 3.77, 33.52], [-0.35, 0.42, 30.92], [-3.25, -1.26, 30.92], [-3.25, 2.09, 30.92], [-0.35, 3.77, 30.92], [-2.29, 3.74, 28.37], [-5.15, 2.05, 28.34], [-5.2, -1.37, 28.3], [-2.25, 0.42, 28.34], [-4.09, 0.28, 25.66], [-1.52, 2.47, 25.52], [-1.18, 5.54, 25.95], [-4.42, 3.8, 25.65]], "largest_force_eV_per_A": 0.065}, "run_times": ["structure search with the learned potential PET-MAD and D3 (62 atoms): 130 s on 16 vCPUs (AMD EPYC).", "r²SCAN+rVV10 potentials and edges of a bulk crystal in our DFT code (7 atoms): 6 s on 16 vCPUs (AMD EPYC).", "HSE06 band edges of a bulk crystal in our DFT code (7 atoms): 7 s on 16 vCPUs (AMD EPYC).", "r²SCAN+rVV10 relaxation of a slab in our DFT code, 3 runs (20 to 62 atoms): 47 to 238 s each on 16 vCPUs (AMD EPYC).", "r²SCAN+rVV10 single point of a slab in our DFT code, 3 runs (20 to 62 atoms): 27 to 124 s each on 16 vCPUs (AMD EPYC, Intel Xeon)."]}